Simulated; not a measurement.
{"subject": "Diffusion of Ti along the coincidence interface of Cu(111) with Ta-terminated WC-type TaN(0001)", "series": ["Solutes and the host's own atoms diffusing along the coincidence interface of Cu(111) with Ta-terminated WC-type TaN(0001), in which the moving element changes", "Diffusion of Ti along interfaces of Cu (fcc), in which the liner or cap changes"], "method": "Plane-wave PAW r²SCAN, at a cutoff of 510 eV, with no spin–orbit coupling, zero-point energy, tunnelling or entropy. The periodic cell has 147 sites and one defect, 8.8 Å from its images. Its size is fixed, as are the atoms at its second interface, 14.7 Å away through the Cu and 11.0 Å on the other side. The perfect crystal's cell has 108 sites, and meshes that are about as dense. A learned potential proposed the defect's forms and the hops between them, some of several atoms at once, from 4.5 Å into the Cu, where heights are negative, to 1.0 Å beyond the interface. The guest wasn't tried on the sites of the TaN or inside that, where it may lie lower. An optimiser of ours then relaxed on r²SCAN's forces the forms that might be lowest, and the forms and saddles of the lowest routes, aiming at 0.03 eV/Å, on 6 k-points and with a Gaussian smearing of 0.25 eV. It passed by those of the host's hops that the potential, corrected by the case's DFT results, put about 0.3 eV or more under their route's top. For some lesser hop it found only a path that stays under the route's top, and no saddle. Hops in which atoms pass from site to site in a ring round the cell were left out. Each relaxed hop was traced from end to end, in steps that move no atom by more than about 1 Å, so a short one may have no points but its ends and its top. No frequencies were calculated. Each energy is a single point on 33 k-points, with a search for lower electronic states, extrapolated from a smearing of 0.15 eV. There the program solves a few k-points and interpolates to the rest, and the search's trials take a coarser mesh. The other methods are such single points on r²SCAN's deciding structures, on 33 k-points, scaled to their own volume of Cu: PBEsol (480 eV, lengths × 0.9964) and RPBE (480 eV, lengths × 1.0269). Lengths, charges and moments are r²SCAN's. A route is a chain of hops that carries Ti on without end, at least partly along the named direction, and its migration barrier is its highest point over that defect's lowest form. A guest and its vacancy or extra atom travel together, within about half the cell's width, so routes on which they part are left out. Each activation energy counts from the lowest state in its own cell, so where the interface binds the mover it can have a higher one than the crystal and still carry more. An activation energy adds the cost of forming that defect from the lowest state of Ti in the same cell, with the host's atoms taken from or given to the perfect crystal.", "known_errors": "In random cases without a gap, a second search, twice as hard and on another potential, changed the easiest direction's value by 0.03 eV on average (2% of the mean value), and by over 0.1 eV in 4 of 32, and the other direction's by 0.02 eV on average (1% of the mean value), and by over 0.1 eV in 3 of 32. In tests, mostly of metals' grain boundaries, a new search in a cell of about twice the area changed the easiest direction's value by 0.15 eV on average (8% of the mean value), and by over 0.1 eV in 7 of 12, and the other direction's by 0.13 eV on average (6% of the mean value), and by over 0.1 eV in 3 of 11. One ordered boundary or interface at 0 K isn't a real one, which is more disordered and has many routes.", "lab_check": "This sort missed its lab check, of activation energies along wires' interfaces. Differences between liners or caps were off by 0.39 eV, or 128% of their measured size. Real liners and caps are often amorphous, and ours are crystals.", "clean_interface": {"method": "r²SCAN", "surface_cells_of_wire_and_partner": [4, 3], "angle_between_their_shortest_lattice_vectors_deg": 30.0, "wire_strain_percent": 0, "partner_principal_strains_percent": [-0.6, -0.6], "wire_thickness_A": 14.7, "partner_thickness_A": 11.0, "wire_atoms_in_a_full_layer": 12, "wire_atoms_added_at_the_interface": 0, "wires_outer_layers": [{"atoms": 12, "spacing_from_the_partners_first_layer_A": 2.31}], "pairs_across_the_interface": {"Cu-N": {"shortest_A": 3.84}, "Cu-Ta": {"shortest_A": 2.54, "within_3.62_A": {"pairs_per_nm2": 54.2, "mean_A": 2.9}}}, "work_of_separation_J_m2": 3.86, "work_of_parting_one_layer_within_the_wire_J_m2": 3.1, "found_by": "learned potentials' searches over translations and the number of the wire's atoms, with the lowest forms relaxed in r²SCAN. The orientation and termination were chosen, and the interface was kept sharp."}, "in_the_perfect_crystal": [{"defect": "Ti on a site", "searched": {"PET-MAD": {"starts": 5, "forms": 1}, "r²SCAN": {"forms": 1}}, "forms": [{"form": "A", "Ti": {"neighbours_A": {"Cu": [2.57, 2.57, 2.57, 2.57, 2.57, 2.57, 2.57, 2.57, 2.57, 2.57, 2.57, 2.58]}, "next_atom_beyond_those_A": 3.57, "Voronoi_volume_A3": 12.0, "from_the_nearest_Cu_site_A": 0.0, "Bader_charge_e": 1.39, "moment_muB": -0.0}, "over_the_lowest_form_eV": {"r²SCAN": 0.0}}], "lowest_form_over_the_lowest_state_of_Ti_here_eV": {"r²SCAN": 0.0, "PBEsol": 0.0, "RPBE": 0.0}}, {"defect": "Ti in place of Cu, with one Cu vacancy", "searched": {"PET-MAD": {"starts": 20, "forms": 7, "paths": 17}, "r²SCAN": {"forms": 7, "paths": 2, "further_tops_looked_at": 5}}, "forms": [{"form": "A", "Ti": {"neighbours_A": {"Cu": [2.57, 2.57, 2.57, 2.57, 2.57, 2.57, 2.57, 2.57, 2.58, 2.58, 2.58, 2.58]}, "next_atom_beyond_those_A": 3.56, "Voronoi_volume_A3": 12.1, "from_the_nearest_Cu_site_A": 0.0, "Bader_charge_e": 1.39, "moment_muB": 0.0}, "emptiest_Cu_site_before_it_was_emptied": {"neighbours_A": {"Cu": [2.53, 2.53, 2.53, 2.53, 2.53, 2.53, 2.53, 2.53, 2.53, 2.53, 2.53, 2.53]}, "next_atom_beyond_those_A": 3.58, "Voronoi_volume_A3": 11.4}, "nearest_atom_to_that_site_now_A": 2.48, "Ti_to_that_A": 6.69, "over_the_lowest_form_eV": {"r²SCAN": 0.0}}, {"form": "B", "Ti": {"neighbours_A": {"Cu": [2.53, 2.53, 2.53, 2.53, 2.56, 2.56, 2.63, 2.63, 2.63, 2.63, 2.67]}, "next_atom_beyond_those_A": 3.39, "Voronoi_volume_A3": 13.3, "from_the_nearest_Cu_site_A": 0.17, "Bader_charge_e": 1.39, "moment_muB": -0.0}, "emptiest_Cu_site_before_it_was_emptied": {"neighbours_A": {"Cu": [2.53, 2.53, 2.53, 2.53, 2.53, 2.53, 2.53, 2.53, 2.53, 2.53, 2.53, 2.53]}, "next_atom_beyond_those_A": 3.58, "Voronoi_volume_A3": 11.4}, "nearest_atom_to_that_site_now_A": 2.36, "Ti_to_that_A": 2.36, "over_the_lowest_form_eV": {"r²SCAN": 0.01}}, {"form": "C", "Ti": {"neighbours_A": {"Cu": [2.57, 2.57, 2.57, 2.57, 2.57, 2.57, 2.57, 2.57, 2.57, 2.57, 2.58, 2.58]}, "next_atom_beyond_those_A": 3.56, "Voronoi_volume_A3": 12.0, "from_the_nearest_Cu_site_A": 0.0, "Bader_charge_e": 1.39, "moment_muB": 0.0}, "emptiest_Cu_site_before_it_was_emptied": {"neighbours_A": {"Cu": [2.53, 2.53, 2.53, 2.53, 2.53, 2.53, 2.53, 2.53, 2.53, 2.53, 2.53, 2.53]}, "next_atom_beyond_those_A": 3.58, "Voronoi_volume_A3": 11.4}, "nearest_atom_to_that_site_now_A": 2.49, "Ti_to_that_A": 5.65, "over_the_lowest_form_eV": {"r²SCAN": 0.05}}, {"form": "D", "Ti": {"neighbours_A": {"Cu": [2.56, 2.56, 2.57, 2.57, 2.57, 2.57, 2.57, 2.57, 2.57, 2.57, 2.57, 2.57]}, "next_atom_beyond_those_A": 3.56, "Voronoi_volume_A3": 12.0, "from_the_nearest_Cu_site_A": 0.01, "Bader_charge_e": 1.39, "moment_muB": -0.0}, "emptiest_Cu_site_before_it_was_emptied": {"neighbours_A": {"Cu": [2.53, 2.53, 2.53, 2.53, 2.53, 2.53, 2.53, 2.53, 2.53, 2.53, 2.53, 2.53]}, "next_atom_beyond_those_A": 3.58, "Voronoi_volume_A3": 11.4}, "nearest_atom_to_that_site_now_A": 2.49, "Ti_to_that_A": 3.58, "over_the_lowest_form_eV": {"r²SCAN": 0.07}}], "lowest_form_over_the_lowest_state_of_Ti_here_eV": {"r²SCAN": 1.13, "PBEsol": 1.23, "RPBE": 0.98}, "main_hops": [{"hop": 1, "between_forms": ["B", "B"], "atoms_that_move_A": [["Ti", 2.19]], "Ti_at_the_top": {"neighbours_A": {"Cu": [2.41, 2.41, 2.41, 2.41, 2.75, 2.75, 2.75, 2.76]}, "next_atom_beyond_those_A": 3.28, "Voronoi_volume_A3": 14.9, "Bader_charge_e": 1.4, "moment_muB": 0.33}, "top_over_its_two_ends_eV": {"r²SCAN": [0.57, 0.57]}, "top_over_the_lowest_form_eV": {"r²SCAN": 0.57}}, {"hop": 2, "between_forms": ["D", "B"], "atoms_that_move_A": [["Cu", 2.42]], "Cu_at_the_top": {"neighbours_A": {"Cu": [2.33, 2.33, 2.35, 2.35, 2.67, 2.74, 2.76], "Ti": [2.69]}, "next_atom_beyond_those_A": 3.25, "Voronoi_volume_A3": 14.4, "Bader_charge_e": -0.02, "moment_muB": -0.0}, "top_over_its_two_ends_eV": {"r²SCAN": [0.73]}, "top_over_the_lowest_form_eV": {"r²SCAN": 0.73}}], "lowest_route_in_any_direction": {"hops_in_a_repeat": 5, "repeat_A": 2.53, "highest_hop": 2, "migration_barrier_eV": {"r²SCAN": 0.73, "PBEsol": 0.74, "RPBE": 0.63}}}, {"defect": "Ti as an interstitial, or on a site beside an interstitial Cu atom", "not_calculated": "The learned potential put this defect's forms, and any routes that it found, over 1 eV above another's."}], "at_the_interface": [{"defect": "Ti on a site", "searched": {"PET-MAD": {"starts": 20, "forms": 4}, "r²SCAN": {"forms": 3}}, "forms": [{"form": "A", "Ti": {"height_A": -1.19, "neighbours_A": {"Cu": [2.44, 2.53, 2.59, 2.6, 2.6, 2.6, 2.6, 2.62, 2.66], "Ta": [2.59]}, "next_atom_beyond_those_A": 3.19, "Voronoi_volume_A3": 13.3, "from_the_nearest_Cu_site_A": 0.13, "Bader_charge_e": 1.24, "moment_muB": 0.45}, "over_the_lowest_form_eV": {"r²SCAN": 0.0}}], "lowest_form_over_the_lowest_state_of_Ti_here_eV": {"r²SCAN": 0.0, "PBEsol": 0.0, "RPBE": 0.0}}, {"defect": "Ti in place of Cu, with one Cu vacancy", "searched": {"PET-MAD": {"starts": 96, "forms": 71, "paths": 193}, "r²SCAN": {"forms": 9, "paths": 6, "further_tops_looked_at": 15}}, "forms": [{"form": "A", "Ti": {"height_A": -2.84, "neighbours_A": {"Cu": [2.53, 2.53, 2.56, 2.56, 2.57, 2.62, 2.68, 2.72, 2.76, 2.77, 2.8, 2.82, 2.93, 2.97]}, "next_atom_beyond_those_A": 3.72, "Voronoi_volume_A3": 13.1, "from_the_nearest_Cu_site_A": 0.43, "Bader_charge_e": 1.43, "moment_muB": -0.0}, "emptiest_Cu_site_before_it_was_emptied": {"height_A": -1.12, "neighbours_A": {"Cu": [2.36, 2.36, 2.36, 2.57, 2.57, 2.57, 2.7, 2.7, 2.7], "Ta": [2.82, 2.82, 2.82]}, "next_atom_beyond_those_A": 3.6, "Voronoi_volume_A3": 12.3}, "nearest_atom_to_that_site_now_A": 1.47, "Ti_to_that_A": 4.08, "host_atoms_well_off_their_sites": 3, "over_the_lowest_form_eV": {"r²SCAN": 0.0}}, {"form": "B", "Ti": {"height_A": -1.18, "neighbours_A": {"Cu": [2.44, 2.49, 2.62, 2.64, 2.65, 2.73, 2.74, 2.77], "Ta": [2.62, 2.94]}, "next_atom_beyond_those_A": 3.17, "Voronoi_volume_A3": 14.5, "from_the_nearest_Cu_site_A": 0.49, "Bader_charge_e": 1.21, "moment_muB": 0.66}, "emptiest_Cu_site_before_it_was_emptied": {"height_A": -1.12, "neighbours_A": {"Cu": [2.36, 2.36, 2.36, 2.57, 2.57, 2.57, 2.7, 2.7, 2.7], "Ta": [2.82, 2.82, 2.82]}, "next_atom_beyond_those_A": 3.6, "Voronoi_volume_A3": 12.3}, "nearest_atom_to_that_site_now_A": 1.33, "Ti_to_that_A": 3.89, "host_atoms_well_off_their_sites": 3, "over_the_lowest_form_eV": {"r²SCAN": 0.15}}, {"form": "C", "Ti": {"height_A": -1.19, "neighbours_A": {"Cu": [2.46, 2.51, 2.56, 2.61, 2.66, 2.67, 2.67, 2.7, 2.71], "Ta": [2.55]}, "next_atom_beyond_those_A": 3.28, "Voronoi_volume_A3": 13.6, "from_the_nearest_Cu_site_A": 0.28, "Bader_charge_e": 1.23, "moment_muB": 0.53}, "emptiest_Cu_site_before_it_was_emptied": {"height_A": -1.16, "neighbours_A": {"Cu": [2.36, 2.48, 2.54, 2.54, 2.54, 2.55, 2.55, 2.61, 2.7], "Ta": [2.54]}, "next_atom_beyond_those_A": 3.12, "Voronoi_volume_A3": 12.6}, "nearest_atom_to_that_site_now_A": 1.63, "Ti_to_that_A": 4.91, "over_the_lowest_form_eV": {"r²SCAN": 0.15}}, {"form": "D", "Ti": {"height_A": -1.16, "neighbours_A": {"Cu": [2.49, 2.52, 2.53, 2.53, 2.63, 2.63, 2.64, 2.71], "Ta": [2.63, 2.97]}, "next_atom_beyond_those_A": 3.33, "Voronoi_volume_A3": 14.4, "from_the_nearest_Cu_site_A": 0.39, "Bader_charge_e": 1.25, "moment_muB": 0.46}, "emptiest_Cu_site_before_it_was_emptied": {"height_A": -1.16, "neighbours_A": {"Cu": [2.36, 2.48, 2.54, 2.54, 2.54, 2.55, 2.55, 2.61, 2.7], "Ta": [2.54]}, "next_atom_beyond_those_A": 3.12, "Voronoi_volume_A3": 12.6}, "nearest_atom_to_that_site_now_A": 1.99, "Ti_to_that_A": 2.23, "over_the_lowest_form_eV": {"r²SCAN": 0.26}}], "lowest_form_over_the_lowest_state_of_Ti_here_eV": {"r²SCAN": 0.58, "PBEsol": 0.59, "RPBE": 0.5}, "main_hops": [{"hop": 1, "between_forms": ["D", "B"], "atoms_that_move_A": [["Ti", 1.8], ["Cu", 1.4], ["Cu", 0.94], ["Cu", 0.83]], "Ti_at_the_top": {"height_A": -1.17, "neighbours_A": {"Cu": [2.42, 2.5, 2.56, 2.67, 2.75, 2.9], "Ta": [2.66, 2.92]}, "next_atom_beyond_those_A": 3.08, "Voronoi_volume_A3": 15.9, "Bader_charge_e": 1.2, "moment_muB": 0.81}, "top_over_its_two_ends_eV": {"r²SCAN": [0.33, 0.44]}, "top_over_the_lowest_form_eV": {"r²SCAN": 0.59}}, {"hop": 2, "between_forms": ["one that isn't listed", "one that isn't listed"], "atoms_that_move_A": [["Cu", 1.13], ["Cu", 0.98], ["Ti", 0.95]], "Ti_at_the_top": {"height_A": -1.16, "neighbours_A": {"Cu": [2.41, 2.45, 2.51, 2.52, 2.57, 2.62, 2.84, 3.04], "Ta": [2.77, 2.81]}, "next_atom_beyond_those_A": 3.07, "Voronoi_volume_A3": 14.2, "Bader_charge_e": 1.27, "moment_muB": 0.32}}, {"hop": 3, "between_forms": ["C", "D"], "atoms_that_move_A": [["Cu", 2.49], ["Cu", 0.91]], "Cu_at_the_top": {"height_A": -1.1, "neighbours_A": {"Cu": [2.32, 2.34, 2.4, 2.64, 2.75], "Ta": [2.64, 2.7]}, "next_atom_beyond_those_A": 3.14, "Voronoi_volume_A3": 15.2, "Bader_charge_e": -0.21, "moment_muB": 0.0}, "top_over_its_two_ends_eV": {"r²SCAN": [0.5, 0.39]}, "top_over_the_lowest_form_eV": {"r²SCAN": 0.65}}, {"hop": 4, "between_forms": ["one that isn't listed", "one that isn't listed"], "atoms_that_move_A": [["Cu", 3.08], ["Cu", 0.92], ["Cu", 0.89]], "Cu_at_the_top": {"height_A": -1.14, "neighbours_A": {"Cu": [2.26, 2.45, 2.47, 2.53, 2.84], "Ti": [2.36], "Ta": [2.63, 2.84]}, "next_atom_beyond_those_A": 2.96, "Voronoi_volume_A3": 13.4, "Bader_charge_e": -0.43, "moment_muB": 0.04}}], "lowest_route_along_[-101]": {"highest_hop": 4}, "lowest_route_along_[1-21]": {"highest_hop": 4}}, {"defect": "Ti as an interstitial, or on a site beside an interstitial Cu atom", "no_result": "No form of it was relaxed at the interface in an otherwise unchanged host."}], "result": {"in the perfect crystal": {"carried_in_r²SCAN_by": "Ti in place of Cu, with one Cu vacancy", "activation_energy_eV": {"r²SCAN": 1.87, "PBEsol": 1.98, "RPBE": 1.62}}, "along [-101]": {"carried_in_r²SCAN_by": "Ti in place of Cu, with one Cu vacancy", "activation_energy_eV": {"r²SCAN": 1.24, "PBEsol": 1.3, "RPBE": 1.1}}, "along [1-21]": {"carried_in_r²SCAN_by": "Ti in place of Cu, with one Cu vacancy", "activation_energy_eV": {"r²SCAN": 1.24, "PBEsol": 1.3, "RPBE": 1.1}}, "segregation_energy_eV_negative_if_bound": {"r²SCAN": -0.35, "PBEsol": -0.25, "RPBE": -0.36}, "easiest_top_over_the_lowest_state_in_the_perfect_crystal_eV": {"r²SCAN": 0.88, "PBEsol": 1.06, "RPBE": 0.74}, "with_the_segregation_energy_counted": {"about": "That difference plus the segregation energy is the change in the activation energy of the flux of Ti, while it's dilute and in equilibrium with the perfect crystal. A strongly bound one soon fills its sites, and then gains less.", "easiest_direction_less_the_perfect_crystal_eV": {"r²SCAN": -0.98, "PBEsol": -0.92, "RPBE": -0.88}, "agreement": "The methods agree on the sign. In r²SCAN, PBEsol and RPBE that flux has a lower activation energy along the interface. They span 0.10 eV, or 10% of the largest."}, "log10_rates": {"about": "The common logarithm of (kT/h) exp(−E/kT), per second, with that activation energy as E. The prefactor is assumed, and entropies and correlation are left out, so it may be off by a few powers of ten.", "at_100_C": {"easiest direction": {"r²SCAN": -3.9, "PBEsol": -4.7, "RPBE": -2.0, "spread": 2.7}, "perfect crystal": {"r²SCAN": -12.4, "PBEsol": -13.9, "RPBE": -9.0, "spread": 4.9}}, "at_400_C": {"easiest direction": {"r²SCAN": 3.9, "PBEsol": 3.4, "RPBE": 4.9, "spread": 1.5}, "perfect crystal": {"r²SCAN": -0.9, "PBEsol": -1.7, "RPBE": 1.0, "spread": 2.7}}}}, "structures": {"of": "Ti in place of Cu, with one Cu vacancy, at the interface, relaxed in r²SCAN", "cell_A": [[7.5849, 4.3791, 0.0], [-7.5849, 4.3791, 0.0], [0.0, 0.0, 25.7241]], "interface_at_z_A": 12.86, "symbols": "N N N Ta Ta Ta N N N Ta Ta Ta N N N Ta Ta Ta Cu Cu Cu Cu Cu Cu Cu Cu Cu Cu Cu Cu Ta Ta Ta N N N Ta Ta Ta N N N Ta Ta Ta Ta Ta Ta N N N Ta Ta Ta N N N Ta Ta Ta Ta Ta Ta N N N Ta Ta Ta N N N Ta Ta Ta Cu Cu Cu Cu Cu Cu Cu Cu Cu Cu Cu Cu Cu Cu Cu Cu Cu Cu Cu Cu Cu Cu Cu Cu Cu Cu Cu Cu Cu Cu Cu Cu Cu Cu Cu Cu Cu Cu Cu Cu Cu Cu Cu Cu Cu Cu Cu Cu Cu Cu Cu Cu Cu Cu Cu Cu Cu Cu Cu Cu Cu Cu Cu Cu Cu Cu Cu Cu Cu Cu Ti", "lowest_form_A": [[2.48, 4.38, 21.23], [2.49, 1.46, 21.23], [-0.05, 2.93, 21.23], [1.62, 0.02, 22.7], [4.19, 1.46, 22.7], [1.63, 2.9, 22.7], [-0.05, 8.76, 21.23], [-0.04, 5.84, 21.23], [-2.58, 7.31, 21.23], [-0.9, 4.4, 22.7], [1.66, 5.84, 22.7], [-0.9, 7.28, 22.7], [5.01, 8.76, 21.23], [5.01, 5.84, 21.23], [2.48, 7.31, 21.23], [4.15, 4.4, 22.7], [6.72, 5.84, 22.7], [4.15, 7.28, 22.7], [0.8, 1.46, 24.98], [-0.38, 3.5, 25.01], [2.15, 3.8, 25.01], [3.15, 1.46, 25.01], [-1.73, 5.84, 24.98], [-2.91, 7.88, 25.01], [-0.38, 8.18, 25.01], [0.62, 5.84, 25.01], [3.32, 5.84, 24.98], [2.14, 7.88, 25.01], [4.68, 8.18, 25.01], [5.68, 5.84, 25.01], [1.63, -0.03, 13.97], [4.19, 1.45, 14.04], [1.65, 2.91, 13.93], [2.48, 4.37, 15.48], [2.48, 1.44, 15.45], [-0.04, 2.92, 15.44], [1.63, 0.0, 16.89], [4.16, 1.46, 16.91], [1.64, 2.91, 16.89], [5.01, -0.0, 18.36], [2.48, 1.46, 18.35], [-0.05, 2.92, 18.35], [1.64, 0.0, 19.8], [4.16, 1.46, 19.8], [1.64, 2.92, 19.8], [-0.9, 4.4, 14.02], [1.64, 5.84, 14.06], [-0.91, 7.28, 14.02], [-0.06, 8.76, 15.45], [-0.05, 5.84, 15.5], [-2.58, 7.3, 15.5], [-0.89, 4.38, 16.91], [1.64, 5.84, 16.92], [-0.89, 7.3, 16.91], [2.48, 4.37, 18.36], [-0.05, 5.84, 18.36], [-2.58, 7.3, 18.36], [-0.89, 4.38, 19.8], [1.64, 5.84, 19.81], [-0.89, 7.3, 19.8], [4.15, 4.38, 14.04], [6.67, 5.86, 13.95], [4.16, 7.29, 14.04], [5.01, 8.75, 15.49], [5.01, 5.84, 15.48], [2.48, 7.3, 15.49], [4.16, 4.38, 16.91], [6.7, 5.84, 16.89], [4.16, 7.3, 16.91], [7.54, 4.38, 18.35], [5.01, 5.84, 18.35], [2.48, 7.3, 18.36], [4.17, 4.38, 19.8], [6.69, 5.84, 19.8], [4.17, 7.3, 19.8], [2.04, 0.72, 1.38], [0.84, 2.93, 1.38], [3.33, 2.93, 1.37], [4.58, 0.78, 1.37], [3.34, 0.03, 3.45], [2.07, 2.21, 3.46], [-0.45, 2.22, 3.46], [0.8, 0.03, 3.46], [0.82, 1.5, 5.56], [-0.45, 3.68, 5.53], [2.06, 3.68, 5.54], [3.33, 1.5, 5.53], [2.08, 0.8, 7.67], [0.81, 2.97, 7.68], [3.33, 2.96, 7.62], [4.62, 0.75, 7.56], [3.38, -0.03, 9.64], [-0.5, 2.19, 9.78], [0.84, 0.01, 9.77], [2.35, 4.63, 11.84], [3.12, 0.82, 11.83], [0.72, 1.26, 11.84], [0.05, 3.59, 11.77], [-0.49, 5.09, 1.38], [-1.69, 7.31, 1.37], [0.8, 7.32, 1.36], [2.05, 5.16, 1.37], [0.8, 4.41, 3.45], [-0.46, 6.59, 3.44], [-2.99, 6.6, 3.44], [-1.73, 4.4, 3.44], [-1.72, 5.87, 5.49], [-2.99, 8.06, 5.5], [-0.46, 8.07, 5.52], [0.81, 5.89, 5.51], [-0.44, 5.17, 7.56], [-1.73, 7.34, 7.54], [0.82, 7.36, 7.58], [2.08, 5.15, 7.58], [0.82, 4.53, 9.68], [-0.5, 6.68, 9.62], [-2.95, 6.54, 9.6], [-1.63, 4.42, 9.62], [-0.9, 8.32, 11.72], [0.48, 6.22, 11.79], [-1.8, 5.8, 11.74], [-3.42, 7.49, 11.77], [4.57, 5.09, 1.37], [3.37, 7.31, 1.37], [5.86, 7.31, 1.37], [7.11, 5.16, 1.37], [5.86, 4.4, 3.43], [4.6, 6.58, 3.44], [2.07, 6.61, 3.44], [3.32, 4.4, 3.44], [3.33, 5.87, 5.49], [2.07, 8.08, 5.52], [4.61, 8.06, 5.5], [5.88, 5.87, 5.51], [4.6, 5.16, 7.54], [3.33, 7.34, 7.55], [5.88, 7.33, 7.58], [7.15, 5.16, 7.63], [5.81, 4.45, 9.58], [4.6, 6.65, 9.62], [2.06, 6.6, 9.63], [3.41, 4.49, 9.65], [5.15, 7.93, 11.75], [4.8, 5.56, 11.8], [2.73, 7.18, 11.86], [2.11, 2.35, 10.02]], "top_of_the_easiest_route_A": [[2.48, 4.38, 21.23], [2.49, 1.46, 21.23], [-0.05, 2.93, 21.23], [1.62, 0.02, 22.7], [4.19, 1.46, 22.7], [1.63, 2.9, 22.7], [-0.05, 8.76, 21.23], [-0.04, 5.84, 21.23], [-2.58, 7.31, 21.23], [-0.9, 4.4, 22.7], [1.66, 5.84, 22.7], [-0.9, 7.28, 22.7], [5.01, 8.76, 21.23], [5.01, 5.84, 21.23], [2.48, 7.31, 21.23], [4.15, 4.4, 22.7], [6.72, 5.84, 22.7], [4.15, 7.28, 22.7], [0.8, 1.46, 24.98], [-0.38, 3.5, 25.01], [2.15, 3.8, 25.01], [3.15, 1.46, 25.01], [-1.73, 5.84, 24.98], [-2.91, 7.88, 25.01], [-0.38, 8.18, 25.01], [0.62, 5.84, 25.01], [3.32, 5.84, 24.98], [2.14, 7.88, 25.01], [4.68, 8.18, 25.01], [5.68, 5.84, 25.01], [1.61, 0.01, 13.97], [4.18, 1.46, 14.04], [1.65, 2.9, 14.06], [2.5, 4.37, 15.49], [2.49, 1.44, 15.49], [-0.05, 2.91, 15.5], [1.65, -0.01, 16.9], [4.17, 1.45, 16.92], [1.64, 2.91, 16.92], [5.01, -0.01, 18.36], [2.48, 1.45, 18.36], [-0.04, 2.92, 18.36], [1.64, -0.0, 19.8], [4.17, 1.46, 19.81], [1.64, 2.92, 19.81], [-0.87, 4.37, 13.99], [1.69, 5.82, 13.99], [-0.88, 7.27, 14.05], [-0.04, 8.74, 15.49], [-0.02, 5.82, 15.48], [-2.56, 7.28, 15.5], [-0.88, 4.37, 16.9], [1.65, 5.83, 16.9], [-0.88, 7.29, 16.92], [2.49, 4.38, 18.36], [-0.04, 5.83, 18.36], [-2.57, 7.29, 18.36], [-0.89, 4.38, 19.8], [1.64, 5.84, 19.8], [-0.89, 7.3, 19.81], [4.18, 4.35, 14.01], [6.7, 5.82, 14.04], [4.17, 7.3, 13.98], [5.02, 8.75, 15.47], [5.01, 5.83, 15.48], [2.49, 7.3, 15.46], [4.18, 4.37, 16.91], [6.7, 5.83, 16.91], [4.17, 7.29, 16.9], [7.54, 4.37, 18.36], [5.01, 5.84, 18.36], [2.49, 7.3, 18.35], [4.17, 4.38, 19.81], [6.7, 5.84, 19.81], [4.17, 7.3, 19.8], [2.01, 0.73, 1.37], [0.82, 2.95, 1.37], [3.3, 2.96, 1.36], [4.55, 0.8, 1.37], [3.28, 0.06, 3.44], [2.02, 2.24, 3.43], [-0.5, 2.26, 3.43], [0.75, 0.06, 3.45], [0.74, 1.54, 5.51], [-0.52, 3.76, 5.48], [2.0, 3.74, 5.46], [3.25, 1.54, 5.5], [1.98, 0.82, 7.6], [0.72, 3.03, 7.51], [3.24, 3.04, 7.53], [4.49, 0.85, 7.56], [3.25, 0.13, 9.7], [1.94, 2.34, 9.6], [-0.53, 2.36, 9.61], [0.75, 0.12, 9.81], [2.86, 1.46, 11.8], [0.6, 1.93, 11.78], [-0.35, 4.2, 11.48], [-0.52, 5.12, 1.36], [-1.72, 7.33, 1.37], [0.78, 7.34, 1.36], [2.03, 5.18, 1.36], [0.76, 4.45, 3.41], [-0.51, 6.63, 3.44], [-3.04, 6.64, 3.43], [-1.78, 4.45, 3.43], [-1.81, 5.94, 5.49], [-3.05, 8.13, 5.5], [-0.53, 8.12, 5.55], [0.74, 5.94, 5.48], [-0.56, 5.27, 7.5], [-1.84, 7.43, 7.63], [0.72, 7.41, 7.64], [2.02, 5.25, 7.48], [0.75, 4.58, 9.44], [-0.64, 6.76, 9.7], [-3.17, 6.68, 9.66], [-1.81, 4.56, 9.55], [-0.57, 8.65, 11.88], [0.42, 6.4, 11.81], [-2.57, 7.26, 11.9], [-3.71, 9.99, 11.72], [4.54, 5.12, 1.37], [3.34, 7.33, 1.37], [5.83, 7.33, 1.36], [7.08, 5.18, 1.37], [5.82, 4.44, 3.44], [4.57, 6.63, 3.43], [2.03, 6.64, 3.43], [3.28, 4.44, 3.43], [3.29, 5.94, 5.48], [2.0, 8.11, 5.52], [4.53, 8.12, 5.5], [5.83, 5.93, 5.5], [4.57, 5.26, 7.54], [3.25, 7.42, 7.58], [5.8, 7.43, 7.54], [7.06, 5.2, 7.65], [5.72, 4.57, 9.84], [4.51, 6.78, 9.64], [1.98, 6.66, 9.69], [3.3, 4.55, 9.49], [4.83, 8.89, 11.83], [5.86, 6.68, 11.76], [2.56, 7.67, 11.81], [2.15, 3.99, 11.64]]}, "run_times": ["search for forms and paths on the learned potential PET-MAD, 19 runs (107 to 148 atoms): 2 to 3,021 s each on 8 vCPUs (AMD EPYC, Intel Xeon).", "search for forms and paths on the learned potential PET-MAD, 3 runs (146 to 148 atoms): 3 to 2,740 s each on 16 vCPUs (AMD EPYC).", "force constants on the learned potential PET-MAD, from which DFT's optimiser starts, 25 runs (146 to 148 atoms): 48 to 158 s each on 8 vCPUs (AMD EPYC, Intel Xeon).", "r²SCAN relaxations of forms, paths and saddles in the DFT code, 30 runs (146 to 148 atoms): 37 to 350 s each on one H100.", "r²SCAN single point, with a search for lower electronic states, in the DFT code, 17 runs (107 to 147 atoms): 30 to 52 s each on one H100.", "PBEsol stresses of the perfect crystal, for its lattice, in the DFT code (1 atoms): 4 s on 16 vCPUs (AMD EPYC).", "PBEsol single point, with a search for lower electronic states, in the DFT code, 9 runs (107 to 147 atoms): 23 to 42 s each on one H100.", "RPBE stresses of the perfect crystal, for its lattice, in the DFT code (1 atoms): 5 s on 16 vCPUs (AMD EPYC).", "RPBE single point, with a search for lower electronic states, in the DFT code, 9 runs (107 to 147 atoms): 25 to 57 s each on one H100.", "r²SCAN single point, with a search for lower electronic states, in the DFT code (147 atoms): 59 s on one H200.", "PBEsol single point, with a search for lower electronic states, in the DFT code (147 atoms): 34 s on one H200.", "RPBE single point, with a search for lower electronic states, in the DFT code (147 atoms): 35 s on one H200.", "r²SCAN relaxations of forms, paths and saddles in the DFT code, 10 runs (107 to 108 atoms): 333 to 1,155 s each on 16 vCPUs (AMD EPYC, AMD EPYC 9755, Intel Xeon 6975P-C, Intel Xeon Platinum 8259CL)."]}